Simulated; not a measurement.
{"reaction": "Ta(OH)2I3 + H2O → Ta(OH)3I2 + HI", "what": "Protolysis in the gas: the OH of H2O takes the place of I on Ta, and that leaves with its H.", "about": "One reaction of two uncharged molecules in the gas. The first is a precursor for atomic layer or chemical vapour deposition, a fragment of one or the product of its earlier exchanges, and the other a co-reactant, etchant, by-product or radical that it may meet. Such reactions run where doses overlap, and are only analogues of those on a surface. The reaction was listed by rule, so the same pair may react faster in another way, and its molecules may never have been made. Each is taken as a monomer, though some, such as BH3 and many of Al's, dimerise. Formulas show which atoms are joined, and no multiple bonds.", "method": {"program": "PySCF 2.15.1, in Gaussian basis sets with density fitting. Elements beyond Kr have scalar-relativistic core potentials, and lighter ones no relativity.", "search": "The learned potential OrbMol-v2 searched each molecule's shapes, conformers and spins. It sought the path from random guesses with the bonds half made, and by drawing the free molecules together, and followed each saddle down on both sides. Isomers of one complex are taken to interconvert freely.", "structures": "The lowest few forms of each molecule and the lowest path's saddles were relaxed in ωB97X-D3(BJ), in def2-TZVP with def2-SVP on C and H. So were that path's intermediates, and the reactants' complex and the deepest one where the potential binds them by over 34 kJ/mol, in one whole spin. That functional also gave the harmonic vibrations (by finite differences), the dipoles, the Mayer bond orders and the Hirshfeld charges, whose free atoms are spherical, spin-restricted Hartree–Fock ones.", "energies": "Single points on those structures in def2-TZVPD, with no counterpoise correction. ωB97M-V is the main method, and each molecule has the spin that is lowest in it. Open shells are unrestricted, and so is a singlet saddle, pair's complex or molecule with a partly filled d shell, where ωB97X-D3(BJ) finds that lower. Those states were tested for stability only in that functional, from which the others start. The d⁰ molecules of Cr, Ru and Os were tested too, unless a doubt says otherwise, but are taken as open shells only where all four functionals prefer that by 8 kJ/mol or more, since exact exchange favours it. Other singlet molecules are restricted and untested. r²SCAN has no exact exchange, and usually puts barriers too low. Spin–orbit coupling is left out, but for the levels of free O, OH and halogen atoms, which are from separate first-order PBE0 runs in our DFT code.", "CCSD(T)": "On restricted Hartree–Fock orbitals with a frozen core, in def2-TZVPP, plus MP2's change on going to def2-QZVPP. It isn't extrapolated to a complete basis. Transition metals' outer s and p shells, and the d shells of Ga to Br and In to I, are correlated in these valence bases with no counterpoise correction, which overbinds their saddles and complexes (by up to 26 kJ/mol, or 39%, in a few tests in MP2).", "thermal_terms": "Ideal gases at 1 bar, of rigid rotors with unscaled harmonic vibrations, each in one conformer. The entropy of modes under about 100 cm⁻¹ is damped by Grimme's formula. All the methods share these terms.", "rates": "Transition-state theory from the free reactants over each saddle, with Eckart's tunnelling. That is in series with their meeting, as hard spheres 5 Å across, and with the products' parting, by detailed balance with such a meeting (or for a single product, with its falling apart at kT/h). They're forward rates, in the limit of high pressure, with any complex in a steady state. An error of 10 kJ/mol changes one eightfold at 300 °C. The shared entropies' error can be tenfold too, and isn't in the spread."}, "known_errors": ["Against measurements on small molecules, ωB97M-V missed three of our five marks. Its reaction enthalpies are off by 7 kJ/mol on average (8%) in 27 cases with no transition metal, which passed, and by 20 (24%) in 14 with one, which missed. Its 16 rates of abstraction are off threefold on average, which passed. Its 12 other rates are off twentyfold, and their changes between like cases by 106%, which missed. The worst are its only two of transition metals: Ti(NMe2)4 with NH3 is ten million times too slow, for no known reason, and Fe(CO)4 with H2, which changes spin, 20,000 times too fast. Its 20 activation energies are off by 7 kJ/mol (42%), which missed. In that order CCSD(T), which lacks that Ti case, is off by 6%, 16%, elevenfold, eightfold and 21%. Four more cases have no calculated rate. Nearly all the rates are of silanes and germanes, and none is of Mo, W, Ru, Rh or Ir, nor of an exchange between centres, a silylation, an addition to an oxo or a transfer of O.", "In 47 random cases with a rate, most of them small, a separate search from other random starts gave one over ten times higher in 1 (2%), by 300,000 times, and over ten times lower in 2.", "DFT refines only the potential's lowest saddle for a stage, unless that fails. "], "molecules": {"Ta(OH)2I3": {"spin": "singlet", "reacting_bonds": ["Ta–I 2.70 Å, order 1.01"], "charges_e": ["Ta +0.54"], "dipole_D": 0.47, "symmetry_number": 2}, "H2O": {"spin": "singlet", "reacting_bonds": ["H–O 0.96 Å, order 1.00"], "dipole_D": 2.05, "symmetry_number": 2}, "Ta(OH)3I2": {"spin": "singlet", "reacting_bonds": ["Ta–O 1.88 Å, order 1.24"], "charges_e": ["Ta +0.68"], "dipole_D": 1.55, "symmetry_number": 1}, "HI": {"spin": "singlet", "reacting_bonds": ["H–I 1.61 Å, order 0.99"], "dipole_D": 0.51, "symmetry_number": 1}}, "reaction_enthalpy_at_298_K_kJ_mol": {"ωB97M-V": -18.9, "PW6B95-D3(BJ)": -4.0, "PBE0-D3(BJ)": -3.5, "r²SCAN-D4": -13.5, "CCSD(T)": -5.6, "range": "15.4 kJ/mol, 169% of their mean size", "signs": "agree"}, "of_which_zero_point_kJ_mol": -7.9, "reaction_entropy_at_298_K_J_mol_K": 10.0, "ωB97M-V_reaction_free_energy_at_1_bar_kJ_mol": {"100 °C": -22.9, "200 °C": -24.5, "300 °C": -26.3, "400 °C": -28.3}, "paths": [{"whole_spin": "singlet", "tries": 396, "path": "The lowest found. A lower one may exist.", "stages": [{"saddle_between": "the reactants' complex and an intermediate that of the reacting bonds has only the old H–O and the new Ta–O, by descents in DFT", "imaginary_mode_cm-1": "54i", "enthalpy_over_the_free_reactants_at_298_K_kJ_mol": {"ωB97M-V": -13.1, "PW6B95-D3(BJ)": -4.1, "PBE0-D3(BJ)": -13.6, "r²SCAN-D4": -17.8, "CCSD(T)": -8.1, "range": "13.7 kJ/mol, 121% of their mean size", "signs": "agree"}, "of_which_zero_point_kJ_mol": 7.2, "entropy_at_298_K_J_mol_K": -161.9, "parting": ["Ta–I 3.76 Å, order 0.21", "H–O 1.01 Å, order 0.82"], "forming": ["Ta–O 2.24 Å, order 0.44", "H–I 2.29 Å, order 0.24"], "charge_on_the_first_reactants_atoms_e": -0.14, "structure_Å": "Ta 0.00 0.00 0.00; I 1.20 2.24 0.61; I 2.18 -1.48 0.17; I -3.69 -0.41 -0.61; O -0.62 0.50 -1.66; H -1.59 0.46 -1.85; O -1.11 -0.12 1.47; H -2.08 -0.16 1.31; O -0.87 -1.97 -0.62; H -0.75 -2.73 -0.04; H -1.87 -1.80 -0.72"}, {"saddle_between": "an intermediate that of the reacting bonds has only the old H–O and the new Ta–O and the products' complex, by descents in DFT", "imaginary_mode_cm-1": "614i", "enthalpy_over_the_free_reactants_at_298_K_kJ_mol": {"ωB97M-V": -22.9, "PW6B95-D3(BJ)": -12.8, "PBE0-D3(BJ)": -27.0, "r²SCAN-D4": -37.6, "CCSD(T)": -16.3, "range": "24.8 kJ/mol, 106% of their mean size", "signs": "agree"}, "of_which_zero_point_kJ_mol": -8.8, "entropy_at_298_K_J_mol_K": -144.3, "parting": ["Ta–I 4.32 Å, order 0.03", "H–O 1.29 Å, order 0.33"], "forming": ["Ta–O 2.03 Å, order 0.78", "H–I 1.82 Å, order 0.68"], "charge_on_the_first_reactants_atoms_e": -0.03, "structure_Å": "Ta 0.00 0.00 0.00; I -1.94 -1.73 0.29; I -0.56 2.61 -0.38; I 2.19 -0.56 3.69; O 1.65 -0.72 0.39; H 2.10 -0.79 1.27; O 0.14 -0.12 -1.85; H 0.04 0.27 -2.72; O -0.11 0.56 1.94; H 0.77 0.12 2.77; H -0.46 1.40 2.26"}], "lowest_complexes_found": [{"what": "the reactants' complex", "enthalpy_over_the_free_reactants_at_298_K_kJ_mol": {"ωB97M-V": -70.2, "PW6B95-D3(BJ)": -60.8, "PBE0-D3(BJ)": -60.1, "r²SCAN-D4": -56.8, "range": "13.4 kJ/mol, 22% of their mean size", "signs": "agree"}, "entropy_at_298_K_J_mol_K": -133.3, "parting": ["Ta–I 2.72 Å, order 1.00", "H–O 0.97 Å, order 0.94"], "forming": ["Ta–O 2.32 Å, order 0.37", "H–I 2.89 Å, order 0.00"], "charge_on_the_first_reactants_atoms_e": -0.18}, {"what": "an intermediate that of the reacting bonds has only the old H–O and the new Ta–O", "enthalpy_over_the_free_reactants_at_298_K_kJ_mol": {"ωB97M-V": -20.7, "PW6B95-D3(BJ)": -11.4, "PBE0-D3(BJ)": -25.8, "r²SCAN-D4": -34.2, "range": "22.8 kJ/mol, 99% of their mean size", "signs": "agree"}, "entropy_at_298_K_J_mol_K": -136.3, "parting": ["Ta–I 4.32 Å, order 0.05", "H–O 1.06 Å, order 0.70"], "forming": ["Ta–O 2.14 Å, order 0.57", "H–I 2.12 Å, order 0.40"], "charge_on_the_first_reactants_atoms_e": -0.12}]}], "rates": {"°C": [100, 200, 300, 400], "log10_rate_constant_cm3_per_molecule_and_s": {"ωB97M-V": [-13.1, -13.3, -13.4, -13.5], "PW6B95-D3(BJ)": [-14.3, -14.3, -14.3, -14.2], "PBE0-D3(BJ)": [-13.0, -13.2, -13.4, -13.5], "r²SCAN-D4": [-12.4, -12.8, -13.0, -13.1], "CCSD(T)": [-13.8, -13.9, -13.9, -13.9], "range": [1.9, 1.5, 1.3, 1.1]}, "ωB97M-V_log10_chance_per_collision": [-3.8, -4.1, -4.3, -4.4], "ωB97M-V_limited_at_300_°C_by": "a saddle", "ωB97M-V_tunnelling_factor_at_the_highest_saddle": [1.0, 1.0, 1.0, 1.0]}, "doubts": ["Some of these results are doubtful; see the notes after them."], "notes_on_the_results": {"doubts": ["Its highest saddle lies below the free reactants in electronic energy, where transition-state theory overstates the rate. No barrier was sought on the way into the complex before it."]}, "run_times": ["search over shapes, conformers and spins, with the learned potential OrbMol-v2, 4 runs (2 to 9 atoms): 7 to 47 s each on 4 vCPUs (AMD EPYC, Intel Xeon).", "ωB97X-D3(BJ) relaxations and vibrations, and single points in four functionals, in PySCF, 2 runs (8 to 9 atoms): 1,318 to 1,410 s each on 8 vCPUs (AMD EPYC, Intel Xeon).", "ωB97X-D3(BJ) relaxations and vibrations, and single points in four functionals, in PySCF, 2 runs (2 to 3 atoms): 11 to 18 s each on 4 vCPUs (AMD EPYC).", "search for a reaction's path, with the learned potential OrbMol-v2, 2 runs (11 atoms): 285 to 414 s each on 16 vCPUs (AMD EPYC, Intel Xeon).", "ωB97X-D3(BJ) saddle search and vibrations, and single points in four functionals, in PySCF, 2 runs (11 atoms): 3,151 to 3,381 s each on 16 vCPUs (AMD EPYC).", "ωB97X-D3(BJ) relaxation of a complex, its vibrations, and single points in four functionals, in PySCF, 2 runs (11 atoms): 1,337 to 1,603 s each on 16 vCPUs (AMD EPYC).", "CCSD(T) in a triple-zeta basis, and MP2 in that and a quadruple-zeta one, in PySCF, 2 runs (11 atoms): 4,104 to 4,762 s each on 32 vCPUs (AMD EPYC, Intel Xeon).", "CCSD(T) in a triple-zeta basis, and MP2 in that and a quadruple-zeta one, in PySCF, 2 runs (8 to 9 atoms): 2,295 to 3,614 s each on 16 vCPUs (AMD EPYC, Intel Xeon).", "CCSD(T) in a triple-zeta basis, and MP2 in that and a quadruple-zeta one, in PySCF, 2 runs (2 to 3 atoms): 5 s each on 4 vCPUs (AMD EPYC)."]}